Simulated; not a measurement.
{"series": "Adsorption of NH3 on GaN(0001)", "what_changes": "how the surface is ended", "about": "These values are gathered from the members' own records, and the series may have further members that aren't given here. A pair of members is compared in the methods that have both. The methods disagree on it if two put it in opposite orders, each by more than any stated margin, and it's otherwise too close to tell if one is within that margin. Signs are counted likewise. A percentage is null where the mean size is within the margin. Agreement between methods doesn't show that they're right.", "quantities": [{"quantity": "adsorption energy, in eV", "methods_and_checks": ["Plane-wave PAW DFT, with one adsorbate in a periodic slab's cell. A learned potential proposed the poses, r²SCAN+rVV10 relaxed the best, and the other functionals took its lowest structure, which they relaxed again on metals and left as it was elsewhere, so another form may be lower in them. Each value is for the lowest structure found in which the adsorbate stays whole, counted from the clean slab and the free adsorbate, and is negative for binding. A member that reacted in every start, or in effect in its lowest structure, is missing. Reactions weren't searched for and no barrier was calculated, so a member with no remark on a lower product may be only metastable too. Members can also differ in their cell, as each one's coverage shows, and unlike surfaces in their slab's thickness and in how fully they're ended."], "members": [{"member": "GaN(0001), with three Cl for every four top Ga atoms", "note": "1.0 per nm²; N bonded to the surface's Ga at 1.98 Å, hydrogen-bonded; the search also met a lower product of a reaction, at -1.49 eV in r²SCAN+rVV10; its class is unchecked against measurements; its own record has a doubt", "r²SCAN+rVV10": -1.41, "rev-vdW-DF2": -1.17, "RPBE-D3": -1.13, "HSE06-D3": -1.48, "ωB97M-V": -1.44}, {"member": "GaN(0001), with three F for every four top Ga atoms", "note": "1.0 per nm²; N bonded to the surface's Ga at 1.98 Å, hydrogen-bonded, with 3 Ga–F bonds of the slab opened; its class is unchecked against measurements", "r²SCAN+rVV10": -2.56, "rev-vdW-DF2": -2.34, "RPBE-D3": -2.39, "HSE06-D3": -2.65, "ωB97M-V": -2.5}, {"member": "GaN(0001), with H on three in four of the top Ga atoms", "note": "1.0 per nm²; N bonded to the surface's Ga at 2.04 Å; its class is unchecked against measurements", "r²SCAN+rVV10": -2.01, "rev-vdW-DF2": -1.78, "RPBE-D3": -1.73, "HSE06-D3": -2.01, "ωB97M-V": -2.02}, {"member": "GaN(0001), with NH₂ on three in four of the top Ga atoms and NH₃ on the rest", "note": "1.0 per nm²; no bond to the surface; its class is unchecked against measurements", "r²SCAN+rVV10": -0.29, "rev-vdW-DF2": -0.25, "RPBE-D3": -0.22, "HSE06-D3": -0.28, "ωB97M-V": -0.29}, {"member": "GaN(0001), with OH on three in four of the top Ga atoms and H₂O on the rest", "note": "1.0 per nm²; hydrogen-bonded; counted from a metastable form of the clean slab; the search also met a lower product of a reaction, at -0.98 eV in r²SCAN+rVV10; its class is unchecked against measurements", "r²SCAN+rVV10": -0.6, "rev-vdW-DF2": -0.6, "RPBE-D3": -0.56, "HSE06-D3": -0.59, "ωB97M-V": -0.49}], "agreement": {"margin": 0.05, "all methods": {"on_each_member's_sign": {"agree": 5, "disagree": 0}, "on_each_pair's_order": {"agree": 10, "disagree": 0}}, "rev-vdW-DF2 against r²SCAN+rVV10": {"on_each_member's_sign": {"agree": 5, "disagree": 0}, "on_each_pair's_order": {"agree": 10, "disagree": 0}, "mean_difference": 0.146, "mean_absolute_difference_as_percent_of_the_mean_size": 10.6, "mean_absolute_difference_in_changes_between_members_as_percent_of_their_mean_size": 11.3}, "RPBE-D3 against r²SCAN+rVV10": {"on_each_member's_sign": {"agree": 5, "disagree": 0}, "on_each_pair's_order": {"agree": 10, "disagree": 0}, "mean_difference": 0.168, "mean_absolute_difference_as_percent_of_the_mean_size": 12.2, "mean_absolute_difference_in_changes_between_members_as_percent_of_their_mean_size": 11.6}, "HSE06-D3 against r²SCAN+rVV10": {"on_each_member's_sign": {"agree": 5, "disagree": 0}, "on_each_pair's_order": {"agree": 10, "disagree": 0}, "mean_difference": -0.028, "mean_absolute_difference_as_percent_of_the_mean_size": 2.6, "mean_absolute_difference_in_changes_between_members_as_percent_of_their_mean_size": 4.7}, "ωB97M-V against r²SCAN+rVV10": {"on_each_member's_sign": {"agree": 5, "disagree": 0}, "on_each_pair's_order": {"agree": 10, "disagree": 0}, "mean_difference": 0.026, "mean_absolute_difference_as_percent_of_the_mean_size": 3.1, "mean_absolute_difference_in_changes_between_members_as_percent_of_their_mean_size": 5.9}}}]}